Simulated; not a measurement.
{"series": "Selective deposition: MoF₆ [molybdenum hexafluoride] on a layer of Si(nPr)(OMe)₃ [trimethoxy(propyl)silane] on each surface", "what_changes": "the surface", "about": "These values are gathered from the members' own records, and the series may have further members that aren't given here. A pair of members is compared in the methods that have both. The methods disagree on it if two put it in opposite orders, each by more than any stated margin, and it's otherwise too close to tell if one is within that margin. Signs are counted likewise. A percentage is null where the mean size is within the margin. Agreement between methods doesn't show that they're right.", "quantities": [{"quantity": "the whole precursor's adsorption energy on the full layer, in eV", "methods_and_checks": ["Plane-wave PAW DFT on slabs in the DFT code. Learned potentials proposed the structures, r²SCAN+rVV10 converged them, and any other method is a single point on those. Energies have no zero-point terms. Each member has the fastest of its searched reactions, by transition-state theory at 250 °C and 10 Pa, so the sort can change along the series. A product can fall back until its by-product leaves, or until a further step uses it up, which is assumed to take a second. An H atom that splits off an arriving molecule on a metal is assumed not to return. The layer is one packing in a small periodic cell, on an ideal slab, and a missing molecule repeats in every cell. A real layer has a range of gaps, and boundaries and dirt, and can spread aside to make room. A co-reactant can also change it, as by hydrolysing a silane's remaining ligands. So these numbers don't say whether a real film grows. No barrier in a layer has been checked against a measurement. Forty cases on layers were searched again, from another seed and with twice the effort. In r²SCAN+rVV10, 76 bound states moved by 0.06 eV on average (5% of the binding), and three were lower by 0.2 to 0.9 eV. 126 reactions' tops moved by 0.15 eV (13% of their mean distance from the gas's level): 12 were lower by 0.2 to 1.3 eV, and 14 higher by 0.2 to 1.0. So the fastest rate at 250 °C moved over a hundredfold on 17 of 75 faces. Both searches share their potentials and their rules for sites, and can miss the same path. These are calculated steps on ideal slabs, and no forecast of whether or where a film grows, even where the methods agree. A rule that we built on such steps called 22 of 50 published cases of selective deposition rightly (44%), where always saying “no selectivity” gets 25."], "members": [{"member": "amorphous SiO₂ with 4.1 OH per nm²", "r²SCAN+rVV10": -0.32, "rev-vdW-DF2": -0.2, "optB88-vdW": -0.38, "HSE06-D3(BJ)": -0.28}, {"member": "bare Mo(110)", "note": "It's held by a transfer of charge, with no bond, and so this depends on its coverage.", "r²SCAN+rVV10": -2.12, "rev-vdW-DF2": -1.72, "optB88-vdW": -2.03}, {"member": "bare W(110)", "note": "It's held by a transfer of charge, with no bond, and so this depends on its coverage.", "r²SCAN+rVV10": -2.29, "rev-vdW-DF2": -1.9, "optB88-vdW": -2.21}], "agreement": {"margin": 0.1, "all methods": {"on_each_member's_sign": {"agree": 3, "disagree": 0}, "on_each_pair's_order": {"agree": 3, "disagree": 0}}, "rev-vdW-DF2 against r²SCAN+rVV10": {"on_each_member's_sign": {"agree": 3, "disagree": 0}, "on_each_pair's_order": {"agree": 3, "disagree": 0}, "mean_difference": 0.303, "mean_absolute_difference_as_percent_of_the_mean_size": 19.2, "mean_absolute_difference_in_changes_between_members_as_percent_of_their_mean_size": 14.2}, "optB88-vdW against r²SCAN+rVV10": {"on_each_member's_sign": {"agree": 3, "disagree": 0}, "on_each_pair's_order": {"agree": 3, "disagree": 0}, "mean_difference": 0.0367, "mean_absolute_difference_as_percent_of_the_mean_size": 4.9, "mean_absolute_difference_in_changes_between_members_as_percent_of_their_mean_size": 7.6}}}, {"quantity": "the energy of the fastest reaction's top on the full layer, from the reactants, in eV", "methods_and_checks": ["Plane-wave PAW DFT on slabs in the DFT code. Learned potentials proposed the structures, r²SCAN+rVV10 converged them, and any other method is a single point on those. Energies have no zero-point terms. Each member has the fastest of its searched reactions, by transition-state theory at 250 °C and 10 Pa, so the sort can change along the series. A product can fall back until its by-product leaves, or until a further step uses it up, which is assumed to take a second. An H atom that splits off an arriving molecule on a metal is assumed not to return. The layer is one packing in a small periodic cell, on an ideal slab, and a missing molecule repeats in every cell. A real layer has a range of gaps, and boundaries and dirt, and can spread aside to make room. A co-reactant can also change it, as by hydrolysing a silane's remaining ligands. So these numbers don't say whether a real film grows. No barrier in a layer has been checked against a measurement. Forty cases on layers were searched again, from another seed and with twice the effort. In r²SCAN+rVV10, 76 bound states moved by 0.06 eV on average (5% of the binding), and three were lower by 0.2 to 0.9 eV. 126 reactions' tops moved by 0.15 eV (13% of their mean distance from the gas's level): 12 were lower by 0.2 to 1.3 eV, and 14 higher by 0.2 to 1.0. So the fastest rate at 250 °C moved over a hundredfold on 17 of 75 faces. Both searches share their potentials and their rules for sites, and can miss the same path. These are calculated steps on ideal slabs, and no forecast of whether or where a film grows, even where the methods agree. A rule that we built on such steps called 22 of 50 published cases of selective deposition rightly (44%), where always saying “no selectivity” gets 25."], "members": [{"member": "amorphous SiO₂ with 4.1 OH per nm²", "note": "O–[C₅H₁₃O₂Si]* + MoF₆ → O–MoF₅* + [C₅H₁₃O₂Si]F, where the inhibitor's group is in square brackets.", "r²SCAN+rVV10": 0.95, "rev-vdW-DF2": 1.25, "optB88-vdW": 0.99, "HSE06-D3(BJ)": 1.35}, {"member": "bare Mo(110)", "note": "MoF₆ → its products* (Mo–F parted), between the inhibitors. Its top is a constrained structure, and no saddle. Somewhere on its path other bonds changed too, or an inhibitor was pushed up.", "r²SCAN+rVV10": -1.88, "rev-vdW-DF2": -1.4, "optB88-vdW": -1.73}, {"member": "bare W(110)", "note": "MoF₆ → its products* (Mo–F parted). It's taken to have no barrier, which DFT didn't test. Somewhere on its path inhibitors have moved across the face, with no barrier calculated for that."}], "agreement": {"margin": 0.1, "all methods": {"on_each_member's_sign": {"agree": 2, "disagree": 0}, "on_each_pair's_order": {"agree": 1, "disagree": 0}}, "rev-vdW-DF2 against r²SCAN+rVV10": {"on_each_member's_sign": {"agree": 2, "disagree": 0}, "on_each_pair's_order": {"agree": 1, "disagree": 0}, "mean_difference": 0.39, "mean_absolute_difference_as_percent_of_the_mean_size": 27.6, "mean_absolute_difference_in_changes_between_members_as_percent_of_their_mean_size": 6.4}, "optB88-vdW against r²SCAN+rVV10": {"on_each_member's_sign": {"agree": 2, "disagree": 0}, "on_each_pair's_order": {"agree": 1, "disagree": 0}, "mean_difference": 0.095, "mean_absolute_difference_as_percent_of_the_mean_size": 6.7, "mean_absolute_difference_in_changes_between_members_as_percent_of_their_mean_size": 3.9}}}, {"quantity": "the whole precursor's adsorption energy on the layer with one molecule missing, in eV", "methods_and_checks": ["Plane-wave PAW DFT on slabs in the DFT code. Learned potentials proposed the structures, r²SCAN+rVV10 converged them, and any other method is a single point on those. Energies have no zero-point terms. Each member has the fastest of its searched reactions, by transition-state theory at 250 °C and 10 Pa, so the sort can change along the series. A product can fall back until its by-product leaves, or until a further step uses it up, which is assumed to take a second. An H atom that splits off an arriving molecule on a metal is assumed not to return. The layer is one packing in a small periodic cell, on an ideal slab, and a missing molecule repeats in every cell. A real layer has a range of gaps, and boundaries and dirt, and can spread aside to make room. A co-reactant can also change it, as by hydrolysing a silane's remaining ligands. So these numbers don't say whether a real film grows. No barrier in a layer has been checked against a measurement. Forty cases on layers were searched again, from another seed and with twice the effort. In r²SCAN+rVV10, 76 bound states moved by 0.06 eV on average (5% of the binding), and three were lower by 0.2 to 0.9 eV. 126 reactions' tops moved by 0.15 eV (13% of their mean distance from the gas's level): 12 were lower by 0.2 to 1.3 eV, and 14 higher by 0.2 to 1.0. So the fastest rate at 250 °C moved over a hundredfold on 17 of 75 faces. Both searches share their potentials and their rules for sites, and can miss the same path. These are calculated steps on ideal slabs, and no forecast of whether or where a film grows, even where the methods agree. A rule that we built on such steps called 22 of 50 published cases of selective deposition rightly (44%), where always saying “no selectivity” gets 25."], "members": [{"member": "amorphous SiO₂ with 4.1 OH per nm²", "r²SCAN+rVV10": -0.57, "rev-vdW-DF2": -0.44, "optB88-vdW": -0.69, "HSE06-D3(BJ)": -0.53}, {"member": "bare Mo(110)", "r²SCAN+rVV10": -5.0, "rev-vdW-DF2": -4.28, "optB88-vdW": -4.54}, {"member": "bare W(110)", "r²SCAN+rVV10": -4.17, "rev-vdW-DF2": -3.26, "optB88-vdW": -3.62}], "agreement": {"margin": 0.1, "all methods": {"on_each_member's_sign": {"agree": 3, "disagree": 0}, "on_each_pair's_order": {"agree": 3, "disagree": 0}}, "rev-vdW-DF2 against r²SCAN+rVV10": {"on_each_member's_sign": {"agree": 3, "disagree": 0}, "on_each_pair's_order": {"agree": 3, "disagree": 0}, "mean_difference": 0.587, "mean_absolute_difference_as_percent_of_the_mean_size": 18.1, "mean_absolute_difference_in_changes_between_members_as_percent_of_their_mean_size": 17.6}, "optB88-vdW against r²SCAN+rVV10": {"on_each_member's_sign": {"agree": 3, "disagree": 0}, "on_each_pair's_order": {"agree": 3, "disagree": 0}, "mean_difference": 0.297, "mean_absolute_difference_as_percent_of_the_mean_size": 11.6, "mean_absolute_difference_in_changes_between_members_as_percent_of_their_mean_size": 15.1}}}]}